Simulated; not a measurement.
{"material": "Fmmm Cs₂P₃(111) on P6₃/mmc InSe(0001)", "family": "junctions of semiconductors and insulators", "design": {"substrate": "InSe", "film": "Cs2P3", "fit": 1}, "method": "One abrupt interface between two stoichiometric slabs in vacuum, at 0 K, with the film strained to the substrate. Indices are on the axes of each space group's standard setting. Each crystal was relaxed beforehand in r²SCAN+rVV10 in VASP. The learned potential PET-MAD ranked its faces and endings, and with D3 chose the arrangement, and but for magnetic metals and some other magnets set the film's thinning and inner displacements and each slab's far face, which DFT holds as they are. r²SCAN+rVV10 in our DFT code (PAW, 480 eV, dipole correction) relaxed up to 6 Å on each side of the interface, and the same atoms of each slab alone, for up to three pairs of endings. The values are those of the pair with the highest work of separation less the cost of its two cuts, which is the potential's less what the bare slabs gain in DFT. Band edges are those of the unstrained bulk crystals in HSE06, plus any spin–orbit shift from r²SCAN in VASP, lined up by the atoms' potentials in each slab's middle, and followed to the interface along any field there.", "check_against_measurements": {"summary": "The valence offsets were compared with published measurements on 103 pairs, whatever face was measured, and the conduction offsets on 40, many of them derived from measured gaps. They were 0.91 and 0.93 eV off (root mean square). Half of the valence offsets were within 0.38 eV, but 19 missed by over 1 eV, and the worst by 3.9 eV. Sorted afterwards, those with a face that is said to be made neutral by a partly filled plane, or with a warning of a field, did no better than predicting no change, and those with a gap of over 6 eV were about 1.2 eV off. The work and the dipole are unchecked. About a fifth of the library was added after this comparison: most of its magnets, ordered alloys and semimetals, every crystal of over 24 atoms, and those with Pr, Nd or a noble gas.", "properties": {"valence offset": {"bar": "missed, with a mean error in a change of 0.92 eV, against a bar of 0.35 and 1.76 for predicting no change", "least_change_taken_as_resolved": "0.95 eV"}, "conduction offset": {"bar": "missed, with a mean error in a change of 0.70 eV, against a bar of 0.35 and 1.42 for predicting no change", "least_change_taken_as_resolved": "0.95 eV"}}}, "known_limit": "Our DFT code often warns that a k-mesh, which is shifted off Γ, lacks the crystal's symmetry. For 107 bulk crystals with that warning, the HSE06 gaps were within 0.1 eV of VASP's. Its effect on the slabs is untested.", "warnings": ["Nothing tests how far the two crystals would react in time, or whether this interface could be grown. Other faces, endings or oxygen contents can give very different values."], "caution": "Some of these results are doubtful; see the notes after them.", "substrate": {"formula": "InSe", "space_group": "P6_3/mmc", "lattice_lengths_A": [4.026, 4.026, 16.911], "face": "(0001)", "cells_in_the_ending": 1, "outer_planes_before_relaxing": "Se, In at 1.3 Å", "on_the_relaxed_bare_face": "each element's outermost atom lies at a depth of 0.0 Å for Se and 1.3 Å for In", "hse06_gap_eV": 1.12, "r2scan_rvv10_gap_without_spin_orbit_coupling_eV": 0.81, "spin_orbit_coupling_included": true, "bare_ionisation_energy_eV": 5.69, "bare_electron_affinity_eV": 4.57}, "film": {"formula": "Cs2P3", "space_group": "Fmmm", "lattice_lengths_A": [9.42, 9.976, 14.971], "face": "(111)", "cells_in_the_ending": 1, "outer_planes_before_relaxing": "Cs₂P, P₂ at 1.0 Å, P₂ at 2.6 Å", "on_the_relaxed_bare_face": "each element's outermost atom lies at a depth of 0.0 Å for P and 0.0 Å for Cs", "note": "The lattice lengths are the unstrained crystal's, and the bare levels the strained film's.", "hse06_gap_eV": 1.39, "r2scan_rvv10_gap_without_spin_orbit_coupling_eV": 1.02, "spin_orbit_coupling_included": true, "bare_ionisation_energy_eV": 2.68, "bare_electron_affinity_eV": 1.29}, "fit": "2 cells of Cs₂P₃(111) on 8 of InSe(0001), with [1-10] along [1-100], in 112.3 Å² and 176 atoms; the film is strained by +2.0% and −2.5% in the plane and +0.2% along its normal", "values": {"valence_offset_eV": 1.29, "conduction_offset_eV": 1.56, "work_of_separation_J_per_m2": 0.27, "shortest_distance_across_A": 3.63, "interface_dipole_eV": -1.72, "alignment": "a broken gap (type III), with the lower conduction edge in InSe and the higher valence edge in Cs₂P₃"}, "standard_errors": {"valence_offset_eV": 0.2, "conduction_offset_eV": 0.2, "interface_dipole_eV": 0.2}, "definitions": {"valence_offset_eV": "The film's valence edge less the substrate's.", "conduction_offset_eV": "The film's conduction edge less the substrate's.", "work_of_separation_J_per_m2": "The energy to part the interface into two relaxed slabs, with the film still strained.", "shortest_distance_across_A": "The shortest distance between an atom of the substrate and one of the film.", "interface_dipole_eV": "How far joining raises the film's levels against the substrate's, from where a common vacuum level puts them.", "standard_errors": "Rough allowances for tied endings, a field in a slab, charge in r²SCAN's bands or a semimetal's gap on the k-mesh. They aren't statistical, and leave out the method's own error."}, "search": ["the learned potential PET-MAD, with D3's dispersion, relaxed 32 placings, and has a work of separation of 0.47 J/m² for this one", "InSe ends, before relaxing and in one cell of its face, in Se, In at 1.3 Å", "Cs₂P₃ ends, before relaxing and in one cell of its face, in Cs₂P, P₂ at 1.0 Å, P₂ at 2.6 Å"], "other_endings": [], "bonding": "shortest distance across 3.63 Å (Cs–Se, the film's atom first); contacts within 1.17 times their covalent radii and 0.7 Å of both atoms' shortest: Cs–Se 7.1 per nm² at 3.63–4.10 Å", "structure": {"cell_A": [[0.0, 6.973, 0.0], [-16.103, 0.0, 0.0], [0.0, 0.0, 61.44]], "symbols": "Se In In Se Se In In Se Se In In Se Se In In Se Se In In Se Se In In Se Se In In Se Se In In Se Se In In Se Se In In Se Se In In Se Se In In Se Se In In Se Se In In Se Se In In Se Se In In Se Se In In Se Se In In Se Se In In Se Se In In Se Se In In Se Se In In Se Se In In Se Se In In Se Cs P Cs P P P P Cs P Cs Cs P Cs P P P P Cs P Cs Cs P Cs P P P P Cs P Cs Cs P Cs P P P P Cs P Cs Cs P Cs P P P P Cs P Cs Cs P Cs P P P P Cs P Cs Cs P Cs P P P P Cs P Cs Cs P Cs P P P P Cs P Cs", "substrate_atoms": 96, "positions_from_the_learned_potential_A": [[-12.07, 2.33, 6.81], [-10.06, 1.17, 8.08], [-10.06, 1.16, 10.87], [-12.08, 2.32, 12.14], [-10.06, 1.16, 15.27], [-12.08, 2.32, 16.54], [-12.08, 2.32, 19.33], [-10.06, 1.16, 20.6], [-12.08, 2.32, 23.73], [-10.06, 1.16, 24.98], [-10.02, 1.16, 27.8], [-12.07, 2.32, 29.08], [-14.08, 5.82, 6.81], [-12.07, 4.66, 8.08], [-12.08, 4.65, 10.87], [-14.09, 5.81, 12.14], [-12.08, 4.65, 15.27], [-14.09, 5.81, 16.54], [-14.09, 5.81, 19.33], [-12.08, 4.65, 20.6], [-14.09, 5.81, 23.73], [-12.08, 4.65, 24.98], [-12.09, 4.68, 27.78], [-14.09, 5.8, 29.16], [-8.04, 2.33, 6.81], [-6.03, 1.17, 8.08], [-6.04, 1.16, 10.87], [-8.05, 2.32, 12.14], [-6.04, 1.16, 15.27], [-8.05, 2.32, 16.54], [-8.05, 2.32, 19.33], [-6.04, 1.16, 20.6], [-8.05, 2.32, 23.73], [-6.04, 1.17, 24.98], [-6.02, 1.21, 27.79], [-8.03, 2.35, 29.13], [-10.06, 5.82, 6.81], [-8.05, 4.66, 8.08], [-8.05, 4.65, 10.87], [-10.06, 5.81, 12.14], [-8.05, 4.65, 15.27], [-10.06, 5.81, 16.54], [-10.06, 5.81, 19.33], [-8.05, 4.65, 20.6], [-10.06, 5.81, 23.73], [-8.05, 4.65, 24.97], [-8.09, 4.65, 27.76], [-10.08, 5.81, 29.11], [-4.02, 2.33, 6.81], [-2.01, 1.17, 8.08], [-2.01, 1.16, 10.87], [-4.03, 2.32, 12.14], [-2.01, 1.16, 15.27], [-4.03, 2.32, 16.54], [-4.03, 2.32, 19.33], [-2.01, 1.16, 20.6], [-4.03, 2.32, 23.73], [-2.02, 1.17, 24.97], [-2.03, 1.15, 27.77], [-4.02, 2.31, 29.17], [-6.03, 5.82, 6.81], [-4.02, 4.66, 8.08], [-4.03, 4.65, 10.87], [-6.04, 5.81, 12.14], [-4.03, 4.65, 15.27], [-6.04, 5.81, 16.54], [-6.04, 5.81, 19.33], [-4.03, 4.65, 20.6], [-6.04, 5.81, 23.73], [-4.03, 4.64, 24.97], [-4.03, 4.59, 27.76], [-6.04, 5.82, 29.01], [-16.1, 2.33, 6.81], [-14.08, 1.17, 8.08], [-14.09, 1.16, 10.87], [-16.1, 2.32, 12.14], [-14.09, 1.16, 15.27], [-16.1, 2.32, 16.54], [-16.1, 2.32, 19.33], [-14.09, 1.16, 20.6], [-16.1, 2.32, 23.73], [-14.09, 1.16, 24.97], [-14.09, 1.11, 27.76], [-16.09, 2.26, 29.09], [-2.01, 5.82, 6.81], [-16.1, 4.66, 8.08], [0.0, 4.65, 10.87], [-2.01, 5.81, 12.14], [0.0, 4.65, 15.27], [-2.01, 5.81, 16.54], [-2.01, 5.81, 19.33], [0.0, 4.65, 20.6], [-2.01, 5.81, 23.73], [-16.1, 4.65, 24.99], [-16.07, 4.62, 27.8], [-2.03, 5.77, 29.05], [-0.01, 5.23, 54.63], [-1.25, 1.63, 54.56], [-12.12, 0.47, 54.35], [-10.85, 3.94, 53.67], [-15.42, 1.69, 53.65], [-2.3, 6.07, 52.08], [-14.93, 0.41, 52.0], [-13.61, 3.94, 51.22], [-0.37, 6.15, 51.14], [-1.6, 2.53, 51.03], [-10.79, 2.19, 48.39], [-12.05, 5.56, 48.28], [-14.93, 0.76, 48.18], [-13.58, 4.28, 47.5], [-2.06, 2.12, 47.37], [-13.14, 3.01, 45.83], [-1.61, 0.84, 45.7], [-0.26, 4.35, 45.02], [-11.2, 3.04, 44.93], [-12.46, 6.42, 44.81], [-13.58, 2.52, 42.14], [-14.83, 5.89, 42.04], [-1.61, 1.09, 41.93], [-0.27, 4.61, 41.25], [-12.9, 5.93, 41.13], [-15.92, 3.34, 39.58], [-12.45, 4.65, 39.46], [-11.1, 1.19, 38.78], [-13.98, 3.37, 38.69], [-15.24, 6.75, 38.57], [-0.22, 2.92, 35.93], [-1.52, 6.33, 35.84], [-12.45, 4.92, 35.61], [-11.11, 1.41, 34.96], [-15.7, 6.4, 34.92], [-10.62, 0.13, 33.31], [-15.23, 5.09, 33.3], [-13.89, 1.34, 32.05], [-0.61, 3.8, 32.52], [-1.9, 0.34, 32.17], [-8.06, 1.74, 54.63], [-9.3, 5.11, 54.56], [-4.07, 3.95, 54.35], [-2.8, 0.45, 53.67], [-7.37, 5.18, 53.65], [-10.35, 2.59, 52.08], [-6.88, 3.9, 52.0], [-5.56, 0.46, 51.22], [-8.42, 2.66, 51.14], [-9.65, 6.02, 51.03], [-2.74, 5.68, 48.39], [-4.0, 2.07, 48.28], [-6.88, 4.24, 48.18], [-5.53, 0.79, 47.5], [-10.11, 5.6, 47.37], [-5.08, 6.49, 45.83], [-9.66, 4.32, 45.7], [-8.31, 0.86, 45.02], [-3.15, 6.52, 44.93], [-4.4, 2.93, 44.81], [-5.52, 6.01, 42.14], [-6.78, 2.4, 42.04], [-9.66, 4.57, 41.93], [-8.32, 1.12, 41.25], [-4.84, 2.45, 41.13], [-7.87, 6.82, 39.58], [-4.4, 1.17, 39.46], [-3.05, 4.68, 38.78], [-5.93, 6.85, 38.69], [-7.19, 3.26, 38.57], [-8.31, 6.26, 35.94], [-9.6, 2.67, 35.79], [-4.39, 1.5, 35.65], [-3.04, 5.06, 35.03], [-7.68, 2.73, 34.88], [-2.55, 3.8, 33.38], [-7.18, 1.38, 33.31], [-5.8, 4.66, 32.27], [-8.66, 0.1, 32.49], [-9.96, 3.54, 32.04]], "relaxed_positions_A": [[-12.07, 2.33, 6.81], [-10.06, 1.17, 8.08], [-10.06, 1.16, 10.87], [-12.08, 2.32, 12.14], [-10.06, 1.16, 15.27], [-12.08, 2.32, 16.54], [-12.08, 2.32, 19.33], [-10.06, 1.16, 20.6], [-12.08, 2.32, 23.73], [-10.06, 1.16, 25.0], [-10.03, 1.16, 27.81], [-12.08, 2.32, 29.04], [-14.08, 5.82, 6.81], [-12.07, 4.66, 8.08], [-12.08, 4.65, 10.87], [-14.09, 5.81, 12.14], [-12.08, 4.65, 15.27], [-14.09, 5.81, 16.54], [-14.09, 5.81, 19.33], [-12.08, 4.65, 20.6], [-14.09, 5.81, 23.73], [-12.08, 4.65, 24.99], [-12.08, 4.66, 27.77], [-14.08, 5.79, 29.1], [-8.04, 2.33, 6.81], [-6.03, 1.17, 8.08], [-6.04, 1.16, 10.87], [-8.05, 2.32, 12.14], [-6.04, 1.16, 15.27], [-8.05, 2.32, 16.54], [-8.05, 2.32, 19.33], [-6.04, 1.16, 20.6], [-8.05, 2.32, 23.73], [-6.04, 1.17, 24.99], [-6.03, 1.21, 27.79], [-8.04, 2.32, 29.13], [-10.06, 5.82, 6.81], [-8.05, 4.66, 8.08], [-8.05, 4.65, 10.87], [-10.06, 5.81, 12.14], [-8.05, 4.65, 15.27], [-10.06, 5.81, 16.54], [-10.06, 5.81, 19.33], [-8.05, 4.65, 20.6], [-10.06, 5.81, 23.73], [-8.05, 4.65, 24.99], [-8.09, 4.61, 27.77], [-10.07, 5.8, 29.07], [-4.02, 2.33, 6.81], [-2.01, 1.17, 8.08], [-2.01, 1.16, 10.87], [-4.03, 2.32, 12.14], [-2.01, 1.16, 15.27], [-4.03, 2.32, 16.54], [-4.03, 2.32, 19.33], [-2.01, 1.16, 20.6], [-4.03, 2.32, 23.73], [-2.02, 1.17, 24.98], [-2.02, 1.13, 27.76], [-4.01, 2.31, 29.09], [-6.03, 5.82, 6.81], [-4.02, 4.66, 8.08], [-4.03, 4.65, 10.87], [-6.04, 5.81, 12.14], [-4.03, 4.65, 15.27], [-6.04, 5.81, 16.54], [-6.04, 5.81, 19.33], [-4.03, 4.65, 20.6], [-6.04, 5.81, 23.73], [-4.03, 4.65, 24.98], [-4.02, 4.62, 27.76], [-6.05, 5.81, 28.98], [-16.1, 2.33, 6.81], [-14.08, 1.17, 8.08], [-14.09, 1.16, 10.87], [-16.1, 2.32, 12.14], [-14.09, 1.16, 15.27], [-16.1, 2.32, 16.54], [-16.1, 2.32, 19.33], [-14.09, 1.16, 20.6], [-16.1, 2.32, 23.73], [-14.09, 1.16, 24.98], [-14.09, 1.11, 27.75], [-16.09, 2.26, 29.05], [-2.01, 5.82, 6.81], [-16.1, 4.66, 8.08], [0.0, 4.65, 10.87], [-2.01, 5.81, 12.14], [0.0, 4.65, 15.27], [-2.01, 5.81, 16.54], [-2.01, 5.81, 19.33], [0.0, 4.65, 20.6], [-2.01, 5.81, 23.73], [-16.1, 4.65, 25.01], [-16.08, 4.61, 27.81], [-2.01, 5.77, 29.04], [-0.01, 5.24, 54.55], [-1.25, 1.65, 54.48], [-12.12, 0.49, 54.27], [-10.85, 3.96, 53.59], [-15.42, 1.71, 53.57], [-2.3, 6.09, 51.99], [-14.94, 0.43, 51.92], [-13.61, 3.96, 51.14], [-0.37, 6.17, 51.06], [-1.6, 2.55, 50.95], [-10.79, 2.21, 48.31], [-12.05, 5.58, 48.2], [-14.93, 0.77, 48.1], [-13.59, 4.3, 47.42], [-2.06, 2.13, 47.29], [-13.14, 3.02, 45.75], [-1.61, 0.86, 45.62], [-0.26, 4.37, 44.94], [-11.2, 3.05, 44.85], [-12.46, 6.43, 44.73], [-13.58, 2.54, 42.06], [-14.83, 5.91, 41.96], [-1.61, 1.1, 41.85], [-0.27, 4.63, 41.17], [-12.9, 5.95, 41.05], [-15.92, 3.35, 39.5], [-12.45, 4.67, 39.38], [-11.1, 1.21, 38.7], [-13.98, 3.38, 38.6], [-15.24, 6.76, 38.48], [-0.24, 2.94, 35.82], [-1.51, 6.31, 35.78], [-12.44, 4.91, 35.59], [-11.13, 1.43, 34.87], [-15.68, 6.38, 34.84], [-10.63, 0.13, 33.22], [-15.21, 5.06, 33.19], [-13.91, 1.41, 32.28], [-0.66, 3.84, 32.35], [-1.93, 0.28, 32.35], [-8.06, 1.76, 54.55], [-9.3, 5.13, 54.48], [-4.07, 3.97, 54.27], [-2.8, 0.47, 53.59], [-7.37, 5.19, 53.57], [-10.35, 2.61, 51.99], [-6.88, 3.91, 51.92], [-5.56, 0.47, 51.14], [-8.42, 2.68, 51.06], [-9.65, 6.04, 50.95], [-2.74, 5.7, 48.31], [-4.0, 2.09, 48.2], [-6.88, 4.26, 48.1], [-5.53, 0.81, 47.42], [-10.11, 5.62, 47.29], [-5.09, 6.51, 45.75], [-9.67, 4.34, 45.62], [-8.32, 0.88, 44.94], [-3.15, 6.54, 44.85], [-4.41, 2.95, 44.73], [-5.53, 6.03, 42.06], [-6.78, 2.42, 41.96], [-9.67, 4.59, 41.85], [-8.32, 1.14, 41.17], [-4.85, 2.46, 41.05], [-7.87, 6.84, 39.5], [-4.4, 1.19, 39.38], [-3.05, 4.7, 38.7], [-5.93, 6.87, 38.6], [-7.19, 3.28, 38.48], [-8.34, 6.31, 35.83], [-9.6, 2.7, 35.71], [-4.38, 1.5, 35.64], [-3.06, 5.05, 34.97], [-7.65, 2.73, 34.82], [-2.58, 3.77, 33.3], [-7.15, 1.4, 33.21], [-5.84, 4.77, 32.44], [-8.68, 0.18, 32.33], [-9.93, 3.55, 32.22]], "largest_force_eV_per_A": 0.03}, "notes_on_the_results": {"warnings": ["The slab of InSe carries a field, by which its levels are put 0.15 eV lower at the interface than in its middle. The values are less sure for that.", "In r²SCAN's narrower gaps the two crystals' bands overlap, so charge that passes between them may make the offsets too small."]}, "run_times": ["structure search with the learned potential PET-MAD and D3 (176 atoms): 217 s on 16 vCPUs (AMD EPYC).", "r²SCAN+rVV10 potentials and edges of a bulk crystal in our DFT code, 2 runs (8 to 10 atoms): 7 to 8 s each on 16 vCPUs (AMD EPYC, Intel Xeon).", "HSE06 band edges of a bulk crystal in our DFT code, 2 runs (8 to 10 atoms): 12 to 14 s each on 16 vCPUs (Intel Xeon).", "r²SCAN+rVV10 relaxation of a slab in our DFT code, 3 runs (80 to 176 atoms): 76 to 1,238 s each on 16 vCPUs (AMD EPYC).", "r²SCAN+rVV10 single point of a slab in our DFT code, 3 runs (80 to 176 atoms): 52 to 435 s each on 16 vCPUs (AMD EPYC)."]}